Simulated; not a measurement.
{"formula": "Bi3TiSbO9", "space_group": "P2_1", "property": "infrared spectrum", "method": {"name": "r²SCAN, from the harmonic vibrations at Γ and the Born charges", "program": "dft", "known_error": "In our tests of r²SCAN on 200 measured infrared and Raman lines of 41 crystals, half of the frequencies were within 1.6% and nine in ten within 7%, soft ones worst, but no intensity was compared with a measurement."}, "notes": ["By symmetry, the optical modes are 41A + 40B, seen in both Raman and infrared spectra.", "Only a few kinds of bond are examined in naming a mode's motion, so it may also stretch others.", "The lines are at their harmonic, transverse frequencies. Stability away from Γ wasn't calculated. Intensities are areas, averaged over directions and for a mole of the formula as it's written. A relative one has the largest as 100. Brackets give the direction of the field that is absorbed. Only the main shares of the kinetic energy are given.", "r²SCAN can greatly overstate the polar distortion of a salt of Pb or Bi, and the frequencies and the static permittivity may then be well off.", "The values leave out spin–orbit coupling.", "The remaining notes are on the crystal's structure and ground state.", "With spin–orbit coupling a gap in r²SCAN is usually too narrow, so it needn't be nearer the real one than the gap without."], "caution": "Some of these results are doubtful; see the notes after them.", "values": {"infrared_active_lines": 81, "strongest_line_cm-1": 251, "its_intensity_km_per_mol": 1493, "total_intensity_km_per_mol": 16860, "highest_polar_longitudinal_frequency_cm-1": 841, "lines": [{"frequency_cm-1": 35, "symmetry": "A (∥ b)", "relative_intensity": 5, "raman_active": true, "kinetic_energy": "Bi 79%"}, {"frequency_cm-1": 38, "symmetry": "B (⊥ b)", "relative_intensity": 5, "raman_active": true, "kinetic_energy": "Bi 83%"}, {"frequency_cm-1": 54, "symmetry": "A (∥ b)", "relative_intensity": 0, "raman_active": true, "kinetic_energy": "Bi 93%"}, {"frequency_cm-1": 58, "symmetry": "A (∥ b)", "relative_intensity": 1, "raman_active": true, "kinetic_energy": "Bi 94%"}, {"frequency_cm-1": 66, "symmetry": "B (⊥ b)", "relative_intensity": 9, "raman_active": true, "kinetic_energy": "Bi 95%"}, {"frequency_cm-1": 72, "symmetry": "B (⊥ b)", "relative_intensity": 13, "raman_active": true, "kinetic_energy": "Bi 73%, O 17%"}, {"frequency_cm-1": 76, "symmetry": "B (⊥ b)", "relative_intensity": 23, "raman_active": true, "kinetic_energy": "Bi 78%"}, {"frequency_cm-1": 79, "symmetry": "A (∥ b)", "relative_intensity": 0, "raman_active": true, "kinetic_energy": "Bi 97%"}, {"frequency_cm-1": 83, "symmetry": "A (∥ b)", "relative_intensity": 0, "raman_active": true, "kinetic_energy": "Bi 79%"}, {"frequency_cm-1": 87, "symmetry": "A (∥ b)", "relative_intensity": 2, "raman_active": true, "kinetic_energy": "Bi 91%"}, {"frequency_cm-1": 95, "symmetry": "B (⊥ b)", "relative_intensity": 16, "raman_active": true, "kinetic_energy": "Bi 53%, O 25%"}, {"frequency_cm-1": 106, "symmetry": "B (⊥ b)", "relative_intensity": 3, "raman_active": true, "kinetic_energy": "Bi 73%, Sb 16%"}, {"frequency_cm-1": 106, "symmetry": "A (∥ b)", "relative_intensity": 1, "raman_active": true, "kinetic_energy": "Bi 88%"}, {"frequency_cm-1": 112, "symmetry": "B (⊥ b)", "relative_intensity": 4, "raman_active": true, "kinetic_energy": "Sb 33%, O 29%, Bi 20%"}, {"frequency_cm-1": 113, "symmetry": "A (∥ b)", "relative_intensity": 29, "raman_active": true, "kinetic_energy": "Bi 49%, Sb 24%, O 21%"}, {"frequency_cm-1": 119, "symmetry": "A (∥ b)", "relative_intensity": 0, "raman_active": true, "kinetic_energy": "Sb 33%, Bi 24%, O 23%"}, {"frequency_cm-1": 132, "symmetry": "A (∥ b)", "relative_intensity": 3, "raman_active": true, "kinetic_energy": "Bi 42%, O 29%, Sb 17%"}, {"frequency_cm-1": 133, "symmetry": "B (⊥ b)", "relative_intensity": 24, "raman_active": true, "kinetic_energy": "O 47%, Bi 40%"}, {"frequency_cm-1": 153, "symmetry": "B (⊥ b)", "relative_intensity": 6, "raman_active": true, "kinetic_energy": "Bi 76%, O 20%"}, {"frequency_cm-1": 160, "symmetry": "B (⊥ b)", "relative_intensity": 0, "raman_active": true, "kinetic_energy": "Bi 83%"}, {"frequency_cm-1": 166, "symmetry": "A (∥ b)", "relative_intensity": 0, "raman_active": true, "kinetic_energy": "O 85%"}, {"frequency_cm-1": 168, "symmetry": "A (∥ b)", "relative_intensity": 9, "raman_active": true, "kinetic_energy": "O 51%, Bi 26%, Sb 20%"}, {"frequency_cm-1": 172, "symmetry": "B (⊥ b)", "relative_intensity": 0, "raman_active": true, "kinetic_energy": "O 71%"}, {"frequency_cm-1": 180, "symmetry": "B (⊥ b)", "relative_intensity": 2, "raman_active": true, "kinetic_energy": "O 56%, Bi 29%"}, {"frequency_cm-1": 184, "symmetry": "A (∥ b)", "relative_intensity": 17, "raman_active": true, "kinetic_energy": "O 78%"}, {"frequency_cm-1": 191, "symmetry": "B (⊥ b)", "relative_intensity": 1, "raman_active": true, "kinetic_energy": "O 80%"}, {"frequency_cm-1": 197, "symmetry": "A (∥ b)", "relative_intensity": 0, "raman_active": true, "kinetic_energy": "O 73%, Ti 19%"}, {"frequency_cm-1": 209, "symmetry": "A (∥ b)", "relative_intensity": 8, "raman_active": true, "kinetic_energy": "O 84%"}, {"frequency_cm-1": 217, "symmetry": "A (∥ b)", "relative_intensity": 3, "raman_active": true, "kinetic_energy": "O 53%, Ti 21%, Sb 21%"}, {"frequency_cm-1": 221, "symmetry": "B (⊥ b)", "relative_intensity": 10, "raman_active": true, "kinetic_energy": "O 82%"}, {"frequency_cm-1": 230, "symmetry": "B (⊥ b)", "relative_intensity": 12, "raman_active": true, "kinetic_energy": "O 87%"}, {"frequency_cm-1": 234, "symmetry": "A (∥ b)", "relative_intensity": 2, "raman_active": true, "kinetic_energy": "O 90%"}, {"frequency_cm-1": 238, "symmetry": "B (⊥ b)", "relative_intensity": 36, "raman_active": true, "kinetic_energy": "O 74%"}, {"frequency_cm-1": 251, "symmetry": "A (∥ b)", "relative_intensity": 2, "raman_active": true, "kinetic_energy": "O 75%"}, {"frequency_cm-1": 251, "symmetry": "B (⊥ b)", "relative_intensity": 100, "raman_active": true, "kinetic_energy": "O 66%, Ti 17%"}, {"frequency_cm-1": 256, "symmetry": "B (⊥ b)", "relative_intensity": 4, "raman_active": true, "kinetic_energy": "O 71%"}, {"frequency_cm-1": 263, "symmetry": "A (∥ b)", "relative_intensity": 83, "raman_active": true, "kinetic_energy": "O 62%, Ti 22%"}, {"frequency_cm-1": 267, "symmetry": "B (⊥ b)", "relative_intensity": 80, "raman_active": true, "kinetic_energy": "O 85%"}, {"frequency_cm-1": 274, "symmetry": "A (∥ b)", "relative_intensity": 24, "raman_active": true, "kinetic_energy": "O 78%"}, {"frequency_cm-1": 282, "symmetry": "A (∥ b)", "relative_intensity": 49, "raman_active": true, "kinetic_energy": "O 84%"}, {"frequency_cm-1": 283, "symmetry": "B (⊥ b)", "relative_intensity": 2, "raman_active": true, "kinetic_energy": "O 74%"}, {"frequency_cm-1": 300, "symmetry": "B (⊥ b)", "relative_intensity": 4, "raman_active": true, "kinetic_energy": "O 90%"}, {"frequency_cm-1": 310, "symmetry": "A (∥ b)", "relative_intensity": 25, "raman_active": true, "kinetic_energy": "O 82%"}, {"frequency_cm-1": 327, "symmetry": "B (⊥ b)", "relative_intensity": 11, "raman_active": true, "kinetic_energy": "O 80%"}, {"frequency_cm-1": 327, "symmetry": "A (∥ b)", "relative_intensity": 0, "raman_active": true, "kinetic_energy": "O 91%"}, {"frequency_cm-1": 329, "symmetry": "A (∥ b)", "relative_intensity": 0, "raman_active": true, "kinetic_energy": "O 94%"}, {"frequency_cm-1": 336, "symmetry": "B (⊥ b)", "relative_intensity": 14, "raman_active": true, "kinetic_energy": "O 72%, Ti 15%"}, {"frequency_cm-1": 339, "symmetry": "A (∥ b)", "relative_intensity": 29, "raman_active": true, "kinetic_energy": "O 88%"}, {"frequency_cm-1": 363, "symmetry": "B (⊥ b)", "relative_intensity": 31, "raman_active": true, "kinetic_energy": "O 85%"}, {"frequency_cm-1": 364, "symmetry": "A (∥ b)", "relative_intensity": 3, "raman_active": true, "kinetic_energy": "O 90%"}, {"frequency_cm-1": 370, "symmetry": "A (∥ b)", "relative_intensity": 4, "raman_active": true, "kinetic_energy": "O 83%"}, {"frequency_cm-1": 380, "symmetry": "B (⊥ b)", "relative_intensity": 42, "raman_active": true, "kinetic_energy": "O 51%, Ti 34%"}, {"frequency_cm-1": 383, "symmetry": "A (∥ b)", "relative_intensity": 0, "raman_active": true, "kinetic_energy": "Ti 44%, O 39%, Sb 16%"}, {"frequency_cm-1": 384, "symmetry": "B (⊥ b)", "relative_intensity": 16, "raman_active": true, "kinetic_energy": "O 44%, Ti 39%, Sb 16%"}, {"frequency_cm-1": 387, "symmetry": "A (∥ b)", "relative_intensity": 1, "raman_active": true, "kinetic_energy": "O 69%, Ti 22%"}, {"frequency_cm-1": 388, "symmetry": "B (⊥ b)", "relative_intensity": 45, "raman_active": true, "kinetic_energy": "O 80%, Ti 15%"}, {"frequency_cm-1": 402, "symmetry": "B (⊥ b)", "relative_intensity": 2, "raman_active": true, "kinetic_energy": "O 95%"}, {"frequency_cm-1": 404, "symmetry": "A (∥ b)", "relative_intensity": 0, "raman_active": true, "kinetic_energy": "O 97%"}, {"frequency_cm-1": 414, "symmetry": "A (∥ b)", "relative_intensity": 8, "raman_active": true, "kinetic_energy": "O 97%"}, {"frequency_cm-1": 432, "symmetry": "B (⊥ b)", "relative_intensity": 10, "raman_active": true, "kinetic_energy": "O 99%"}, {"frequency_cm-1": 445, "symmetry": "A (∥ b)", "relative_intensity": 0, "raman_active": true, "kinetic_energy": "O 93%"}, {"frequency_cm-1": 462, "symmetry": "B (⊥ b)", "relative_intensity": 4, "raman_active": true, "kinetic_energy": "O 98%"}, {"frequency_cm-1": 469, "symmetry": "A (∥ b)", "relative_intensity": 0, "raman_active": true, "kinetic_energy": "O 100%"}, {"frequency_cm-1": 488, "symmetry": "B (⊥ b)", "relative_intensity": 8, "raman_active": true, "kinetic_energy": "O 97%"}, {"frequency_cm-1": 492, "symmetry": "A (∥ b)", "relative_intensity": 0, "raman_active": true, "kinetic_energy": "O 91%"}, {"frequency_cm-1": 512, "symmetry": "B (⊥ b)", "relative_intensity": 37, "raman_active": true, "kinetic_energy": "O 98%"}, {"frequency_cm-1": 532, "symmetry": "B (⊥ b)", "relative_intensity": 2, "raman_active": true, "kinetic_energy": "O 96%"}, {"frequency_cm-1": 538, "symmetry": "B (⊥ b)", "relative_intensity": 2, "raman_active": true, "kinetic_energy": "O 97%"}, {"frequency_cm-1": 540, "symmetry": "A (∥ b)", "relative_intensity": 3, "raman_active": true, "kinetic_energy": "O 94%", "motion": "stretches Ti–O"}, {"frequency_cm-1": 557, "symmetry": "A (∥ b)", "relative_intensity": 0, "raman_active": true, "kinetic_energy": "O 98%"}, {"frequency_cm-1": 571, "symmetry": "B (⊥ b)", "relative_intensity": 2, "raman_active": true, "kinetic_energy": "O 94%"}, {"frequency_cm-1": 612, "symmetry": "A (∥ b)", "relative_intensity": 0, "raman_active": true, "kinetic_energy": "O 96%", "motion": "stretches Ti–O"}, {"frequency_cm-1": 620, "symmetry": "B (⊥ b)", "relative_intensity": 64, "raman_active": true, "kinetic_energy": "O 96%", "motion": "stretches Ti–O"}, {"frequency_cm-1": 622, "symmetry": "B (⊥ b)", "relative_intensity": 6, "raman_active": true, "kinetic_energy": "O 95%", "motion": "stretches Ti–O"}, {"frequency_cm-1": 624, "symmetry": "A (∥ b)", "relative_intensity": 66, "raman_active": true, "kinetic_energy": "O 96%", "motion": "stretches Ti–O"}, {"frequency_cm-1": 661, "symmetry": "B (⊥ b)", "relative_intensity": 13, "raman_active": true, "kinetic_energy": "O 90%"}, {"frequency_cm-1": 662, "symmetry": "A (∥ b)", "relative_intensity": 1, "raman_active": true, "kinetic_energy": "O 88%"}, {"frequency_cm-1": 741, "symmetry": "B (⊥ b)", "relative_intensity": 56, "raman_active": true, "kinetic_energy": "O 87%", "motion": "stretches Ti–O"}, {"frequency_cm-1": 767, "symmetry": "A (∥ b)", "relative_intensity": 2, "raman_active": true, "kinetic_energy": "O 95%", "motion": "stretches Ti–O"}, {"frequency_cm-1": 810, "symmetry": "B (⊥ b)", "relative_intensity": 28, "raman_active": true, "kinetic_energy": "O 91%", "motion": "stretches Ti–O"}, {"frequency_cm-1": 838, "symmetry": "A (∥ b)", "relative_intensity": 0, "raman_active": true, "kinetic_energy": "O 80%, Ti 18%", "motion": "stretches Ti–O"}]}, "structure": {"cell": {"a": 5.4, "b": 5.434, "c": 12.973, "beta": 101.4}, "sites": [["Bi", "2a", 0.0239, 0, 0.1008], ["Bi", "2a", 0.2469, 0.9896, 0.492], ["Bi", "2a", 0.4333, 0.008, 0.8992], ["Ti", "2a", 0.1602, 0.4402, 0.3179], ["Sb", "2a", 0.333, 0.4313, 0.6692], ["O", "2a", 0.0296, 0.2045, 0.632], ["O", "2a", 0.0315, 0.4368, 0.1838], ["O", "2a", 0.0887, 0.7047, 0.6287], ["O", "2a", 0.2401, 0.2324, 0.9987], ["O", "2a", 0.2579, 0.7311, 0.9997], ["O", "2a", 0.3252, 0.4037, 0.5105], ["O", "2a", 0.349, 0.4328, 0.8182], ["O", "2a", 0.3604, 0.1274, 0.333], ["O", "2a", 0.4618, 0.6231, 0.3266]], "relaxed_in": "r²SCAN", "starting_structure": "a guess, made by putting other elements into another crystal's structure, and relaxing or resizing it with learned potentials"}, "ground_state": {"method": "r²SCAN", "program": "dft", "energy_above_hull_meV_per_atom": 5, "magnetic_order": "none"}, "notes_on_the_results": {"notes": ["The second strongest line, at 263 cm⁻¹, is 83% as strong as the strongest, so a small error could make them change places.", "The Born charges, as means over directions and each element's atoms, are 4.69 for Bi, 5.13 for Ti, 5.41 for Sb and −2.73 for O. A line's dipole needn't follow from the mean Born charges, since their principal values run from 3.67 to 5.37 for Bi and from −4.71 to −1.40 for O.", "The remaining notes are on the crystal's structure and ground state.", "Without spin–orbit coupling, a wide gap in r²SCAN of an oxide of Bi is typically within about 10% of the measured edge of absorption."]}, "run_times": {"this_property": ["r²SCAN DFPT Γ-point phonons, permittivity and Born charges with their ground state (28 atoms, 30 k-points, further k-points of its own for the field's response): 89 s on 16 vCPUs (AMD EPYC).", "r²SCAN DFPT Γ-point phonons with their ground state (28 atoms, 112 k-points): 3.3 min on 16 vCPUs (AMD EPYC).", "Together these used 77 vCPU-minutes."]}}